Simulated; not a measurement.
{"series": "Tensile strength of the Σ5 (210)[001] symmetric tilt boundary in fcc crystals", "what_changes": "the crystal", "about": "These values are gathered from the members' own records, and the series may have further members that aren't given here. A pair of members is compared in the methods that have both. The methods disagree on it if two put it in opposite orders, each by more than any stated margin, and it's otherwise too close to tell if one is within that margin. Signs are counted likewise. A percentage is null where the mean size is within the margin. Agreement between methods doesn't show that they're right.", "quantities": [{"quantity": "the ideal tensile strength, in GPa", "methods_and_checks": ["Plane-wave PAW DFT in VASP 6.6.1 (our patched build, which its runs name), at 0 K, without vibrations or spin–orbit coupling. A periodic bicrystal is stretched along its boundaries' normal, with its width held at the bulk's and no shear strain, and its atoms are relaxed at each step. The strength is the highest normal stress on that path. r²SCAN, PBEsol and RPBE each have a path of their own, on their own lattice and with their own random shaking. The cell is too small for a crack or a dislocation to start locally, so this is an ideal strength, far above a real one. In our tests, other shaking and a finer k-mesh changed 15 strengths of six boundaries by a median 2%, but one by over 10% (Cu with Bi), and moved Cu's stresses before the peak by up to 9% of its strength, and Al's by about 5%. Merely rerunning an Ir boundary that rearranges changed its strength by up to 12%. Doubling the cell's narrow side lowered the strength of Mo's Σ5 (310) by 11%, and made the Σ3 (111) of Mo and W give way sooner too, but didn't change that of NiAl's Σ5 (310). A second code, our DFT code, with the unstretched cell's height and shear relaxed, gave seven r²SCAN strengths from 5% lower to 0.5% higher. Ideal strengths of grain boundaries have no lab check, as real ones fail from flaws at far lower stresses."], "members": [{"member": "Cu", "r²SCAN": 19.2, "PBEsol": 21.4, "RPBE": 14.8}, {"member": "Ir", "note": "In r²SCAN and RPBE, the boundary has a step that didn't converge, so its highest stress is less sure. In r²SCAN, PBEsol and RPBE, the boundary gave way in part before its highest stress, so that is a rearranged structure's, and may depend much on the steps and the shaking.", "r²SCAN": 32.1, "PBEsol": 35.9, "RPBE": 27.5}], "agreement": {"margin": 1.8, "all methods": {"on_each_member's_sign": {"agree": 2, "disagree": 0}, "on_each_pair's_order": {"agree": 1, "disagree": 0}}, "PBEsol against r²SCAN": {"on_each_member's_sign": {"agree": 2, "disagree": 0}, "on_each_pair's_order": {"agree": 1, "disagree": 0}, "mean_difference": 3.0, "mean_absolute_difference_as_percent_of_the_mean_size": 11.7, "mean_absolute_difference_in_changes_between_members_as_percent_of_their_mean_size": 12.4}, "RPBE against r²SCAN": {"on_each_member's_sign": {"agree": 2, "disagree": 0}, "on_each_pair's_order": {"agree": 1, "disagree": 0}, "mean_difference": -4.5, "mean_absolute_difference_as_percent_of_the_mean_size": 17.5, "mean_absolute_difference_in_changes_between_members_as_percent_of_their_mean_size": 1.6}}}, {"quantity": "its change from that of the perfect crystal, or of the weaker grain where they differ, in per cent", "methods_and_checks": ["Plane-wave PAW DFT in VASP 6.6.1 (our patched build, which its runs name), at 0 K, without vibrations or spin–orbit coupling. A periodic bicrystal is stretched along its boundaries' normal, with its width held at the bulk's and no shear strain, and its atoms are relaxed at each step. The strength is the highest normal stress on that path. r²SCAN, PBEsol and RPBE each have a path of their own, on their own lattice and with their own random shaking. The cell is too small for a crack or a dislocation to start locally, so this is an ideal strength, far above a real one. In our tests, other shaking and a finer k-mesh changed 15 strengths of six boundaries by a median 2%, but one by over 10% (Cu with Bi), and moved Cu's stresses before the peak by up to 9% of its strength, and Al's by about 5%. Merely rerunning an Ir boundary that rearranges changed its strength by up to 12%. Doubling the cell's narrow side lowered the strength of Mo's Σ5 (310) by 11%, and made the Σ3 (111) of Mo and W give way sooner too, but didn't change that of NiAl's Σ5 (310). A second code, our DFT code, with the unstretched cell's height and shear relaxed, gave seven r²SCAN strengths from 5% lower to 0.5% higher. Ideal strengths of grain boundaries have no lab check, as real ones fail from flaws at far lower stresses."], "members": [{"member": "Cu", "r²SCAN": -15.5, "PBEsol": -9.3, "RPBE": -13.9}, {"member": "Ir", "note": "In r²SCAN and RPBE, the boundary has a step that didn't converge, so its highest stress is less sure. In r²SCAN, PBEsol and RPBE, the boundary gave way in part before its highest stress, so that is a rearranged structure's, and may depend much on the steps and the shaking.", "r²SCAN": -33.5, "PBEsol": -29.2, "RPBE": -35.3}], "agreement": {"margin": 10.0, "all methods": {"on_each_member's_sign": {"agree": 1, "disagree": 0, "too_close_to_tell": 1}, "on_each_pair's_order": {"agree": 1, "disagree": 0}}, "PBEsol against r²SCAN": {"on_each_member's_sign": {"agree": 1, "disagree": 0, "too_close_to_tell": 1}, "on_each_pair's_order": {"agree": 1, "disagree": 0}, "mean_difference": 5.25, "mean_absolute_difference_as_percent_of_the_mean_size": 21.4, "mean_absolute_difference_in_changes_between_members_as_percent_of_their_mean_size": 10.6}, "RPBE against r²SCAN": {"on_each_member's_sign": {"agree": 2, "disagree": 0}, "on_each_pair's_order": {"agree": 1, "disagree": 0}, "mean_difference": -0.1, "mean_absolute_difference_as_percent_of_the_mean_size": 6.9, "mean_absolute_difference_in_changes_between_members_as_percent_of_their_mean_size": 18.9}}}]}